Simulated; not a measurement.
{"formula": "Y2VNi9", "space_group": "P4/mmm", "property": "orbital make-up of the electronic states", "method": {"name": "r²SCAN, with Löwdin's projections of the states", "program": "our DFT code", "known_error": "In our tests on 61 crystals, our DFT code and VASP agreed within 0.05 eV on a centre and 1 point on a share nine times in ten, but another choice of orbitals often changes a share by 10 to 60% of itself, and typically moves a centre by 0.1 eV, or by 0.3 for an early metal's d and 0.7 for a metal's p."}, "notes": ["Our DFT code projects the states on free atoms' orbitals, made orthogonal by Löwdin's method, and our own script averages over energy, so counts and shares are approximate.", "A shell's centre is the mean energy of the middle 80% of its filled states, over all its element's atoms, and its marks are the means around their 10% and 90% points. Its count includes its share of the bonds, so a formally empty shell has one too.", "Energies are from the Fermi level, and states are counted down to −12 eV, or −17 for Y 4d and V 3d. A shell may have gaps between its marks, so its centre is a mean and needn't be a level. Weight in a distant band can pull a mark far out, and the centre too.", "Densities of states are of both spins, and are converged to about 5%, except beside narrow peaks and in dips. Those at the Fermi level are averaged over about 0.1 eV, so beside a steep edge they take in its tail.", "The rest of the states lies in shells that aren't named, such as most elements' outer s, or in no orbital, as between the atoms. Most metals' empty p shells aren't projected on, so their neighbours' counts and shares take in part of that weight.", "The d shell of Y is wide enough to take in part of the neighbours' states, so its weight in the filled states and at the Fermi level can be too high."], "values": {"filled_shells": {"Y 4d": {"electrons_per_atom": 2.6, "centre_eV": -2.68, "lower_mark_eV": -4.3, "upper_mark_eV": -0.9}, "V 3d": {"electrons_per_atom": 3.9, "centre_eV": -2.71, "lower_mark_eV": -4.4, "upper_mark_eV": -0.7}, "Ni 3d": {"electrons_per_atom": 8.9, "centre_eV": -1.79, "lower_mark_eV": -3.4, "upper_mark_eV": -0.6}}, "states_at_the_fermi_level_per_eV_per_atom": 0.32, "mean_states_per_eV_per_atom_in_ranges_from_the_fermi_level": {"−1.5 to 0 eV": 2.1, "−0.3 to 0 eV": 0.95, "0 to 0.3 eV": 0.16, "0 to 1.5 eV": 0.63}, "shares_at_the_fermi_level_percent": {"Ni 3d": 76, "V 3d": 8, "Y 4d": 4, "the rest": 12}, "states_at_the_fermi_level_per_eV_per_atom_of_its_element": {"Y 4d": 0.079, "V 3d": 0.3, "Ni 3d": 0.33}}, "structure": {"cell": {"a": 3.726, "c": 11.131}, "sites": [["Y", "2g", 0, 0, 0.3261], ["V", "1a", 0, 0, 0], ["Ni", "1c", 0.5, 0.5, 0], ["Ni", "2e", 0, 0.5, 0.5], ["Ni", "2h", 0.5, 0.5, 0.3194], ["Ni", "4i", 0, 0.5, 0.1418]], "relaxed_in": "r²SCAN", "starting_structure": "a guess, made by putting other elements into a known structure and scaling its cell"}, "ground_state": {"method": "r²SCAN", "program": "our DFT code", "energy_above_hull_meV_per_atom": 136, "magnetic_order": "none"}, "notes_on_the_results": {"notes": ["Within 1.5 eV of the Fermi level the density of states, per eV and atom and averaged over about 0.1 eV, is highest (3.24) at −1.35 eV. It stays above half of that from −2.88 to −0.53 eV, which reaches beyond those 1.5 eV. Within 1.5 eV of the Fermi level it is lowest (0.10) at +0.35 eV."]}, "run_times": {"this_property": ["Our DFT code, r²SCAN single point with density of states (12 atoms, 400 k-points, 1,944-point k-mesh for the density of states): 66 s on 16 vCPUs (Intel Xeon)."]}}